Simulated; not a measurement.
{"series": "Core-level shifts of the host's atoms around a guest on a site of O next to P on a site of Si in orthorhombic Si₂N₂O", "what_changes": "the guest and the charge, and with them at times the shape or the kind of site", "about": "These values are gathered from the members' own records, and the series may have further members that aren't given here. A pair of members is compared in the methods that have both. The methods disagree on it if two put it in opposite orders, each by more than any stated margin, and it's otherwise too close to tell if one is within that margin. Signs are counted likewise. A percentage is null where the mean size is within the margin. Agreement between methods doesn't show that they're right.", "quantities": [{"quantity": "the Si 2p shift of the defect's own Si, or else of the one whose bonds it changes most, or if our count of bonds finds none, of the one within 5.5 Å that has the largest initial-state shift, against its own site in the perfect crystal (or, if it's on none, the mean of the sites), in eV", "methods_and_checks": ["Each is a ΔSCF shift in VASP, with a whole core hole, on r²SCAN's structure in a cell of 160 sites, and is positive for a higher binding energy. A small v is a vacancy. This method missed its lab check: r²SCAN's shifts of hosts' atoms were a mean 56% off those measured for the same bonds at surfaces, at interfaces and in films, mostly too large at charged defects and too small at neutral ones, and its shifts of guests were 89% off. That of Si–H in silicon had the wrong sign, and no metal's line was checked. In our tests on a few gas molecules, the frozen core of this PAW file for Si made Si 2p shifts about 10% larger than all-electron ΔSCF's in PySCF with bonds to F or Cl, and about 20% with bonds to O."], "members": [{"member": "F_O–P_Si(-2)", "note": "The Si is on or near a site of its own, 1.6 Å from the nearest part of the defect, and has 1 F at 1.59 Å and 3 N at 1.71 to 1.72 Å.", "r²SCAN": -0.71, "HSE06": -0.7, "PBEsol": -0.72}, {"member": "F_O–P_Si(0)", "note": "The Si is on or near a site of its own, 1.6 Å from the nearest part of the defect, and has 1 F at 1.59 Å and 3 N at 1.71 Å. Another Si's initial-state shift in r²SCAN is the other way, -0.19 eV against this one's +0.07.", "r²SCAN": 0.17, "HSE06": 0.18, "PBEsol": 0.15}], "agreement": {"margin": 0.1, "all methods": {"on_each_member's_sign": {"agree": 2, "disagree": 0}, "on_each_pair's_order": {"agree": 1, "disagree": 0}}, "HSE06 against r²SCAN": {"on_each_member's_sign": {"agree": 2, "disagree": 0}, "on_each_pair's_order": {"agree": 1, "disagree": 0}, "mean_difference": 0.01, "mean_absolute_difference_as_percent_of_the_mean_size": 2.3, "mean_absolute_difference_in_changes_between_members_as_percent_of_their_mean_size": 0.0}, "PBEsol against r²SCAN": {"on_each_member's_sign": {"agree": 2, "disagree": 0}, "on_each_pair's_order": {"agree": 1, "disagree": 0}, "mean_difference": -0.015, "mean_absolute_difference_as_percent_of_the_mean_size": 3.4, "mean_absolute_difference_in_changes_between_members_as_percent_of_their_mean_size": 1.1}}}]}